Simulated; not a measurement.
{"formula": "MgHfF6", "space_group": "R-3", "property": "effective masses", "method": {"name": "r²SCAN without spin–orbit coupling or phonons, as the bare bands' conductivity masses, averaged over each edge's carriers at 300 K", "program": "The DFT code and BoltzTraP2 26.3.1"}, "notes": ["A carrier's mass is the harmonic mean over directions.", "The distance to the next band is the least at one k-point, among the states within 0.1 eV of the edge.", "A density-of-states mass gives the effective density of states at 300 K, and can lie under the conductivity mass where a band isn't parabolic.", "The remaining notes are on the crystal's structure and ground state.", "The gap of a halide in r²SCAN is typically 25 to 35% too narrow, by our tests."], "caution": "Some of these results are doubtful; see the notes after them.", "values": {"electron_mass_mₑ": 13, "electron_masses_by_direction_mₑ": {"in the ab plane": 15, "along c": 11}, "electron_density_of_states_mass_mₑ": 5.7, "effective_density_of_conduction_states_at_300_K_per_cm3": 3.5e+20, "conduction_bottom_at": "Γ", "distance_to_the_next_conduction_band_eV": 0.0, "hole_mass_mₑ": 5.8, "hole_masses_by_direction_mₑ": {"in the ab plane": 6.0, "along c": 5.6}, "hole_density_of_states_mass_mₑ": 14, "effective_density_of_valence_states_at_300_K_per_cm3": 1.4e+21, "valence_top_at": "Γ", "distance_to_the_next_valence_band_eV": 0.0}, "structure": {"cell": {"a": 5.497, "c": 13.787}, "sites": [["Mg", "3a", 0, 0, 0], ["Hf", "3b", 0, 0, 0.5], ["F", "18f", 0.0021, 0.4387, 0.7496]], "relaxed_in": "r²SCAN", "starting_structure": "a guess, made by putting other elements into another crystal's structure, and relaxing or resizing it with learned potentials"}, "ground_state": {"method": "r²SCAN", "program": "dft", "energy_above_hull_meV_per_atom": 0, "magnetic_order": "none"}, "notes_on_the_results": {"notes": ["Two bands meet at the valence top."], "on_the_method": {"known_error": "We have no test on bands as narrow as its electrons' and holes', whose masses depend strongly on the functional, and whose real carriers often hop as small polarons."}}, "run_times": {"this_property": ["r²SCAN single point with band energies (8 atoms, 98 k-points, bands at 74 k-points): 10 s on 4 vCPUs (AMD EPYC).", "r²SCAN single point with band energies, 4 runs (8 atoms, 98 k-points): from 7 s (bands at 297 k-points) to 10 s (bands at 320 k-points) on 16 vCPUs (AMD EPYC), summing to 35 s.", "BoltzTraP2, band interpolation and Boltzmann transport (8 atoms, 12 bands, 612 irreducible k-points): 14 s on 4 vCPUs (AMD EPYC).", "Together these used 11 vCPU-minutes."]}}